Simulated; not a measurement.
{"formula": "Ba2Ti3Ru4O18", "space_group": "P2_1/c", "property": "orbital make-up of the electronic states", "method": {"name": "r²SCAN, with Löwdin's projections of the states", "program": "our DFT code", "known_error": "In our tests on 61 crystals, our DFT code and VASP agreed within 0.05 eV on a centre and 1 point on a share nine times in ten, but another choice of orbitals often changes a share by 10 to 60% of itself, and typically moves a centre by 0.1 eV, or by 0.3 for an early metal's d and 0.7 for a metal's p."}, "notes": ["Our DFT code projects the states on free atoms' orbitals, made orthogonal by Löwdin's method, and our own script averages over energy, so counts and shares are approximate.", "A shell's centre is the mean energy of the middle 80% of its filled states, over all its element's atoms, and its marks are the means around their 10% and 90% points. Its count includes its share of the bonds, so a formally empty shell has one too.", "What a shell has below the lowest energy that is counted, as in the 2s bands of N, O and F, is left out, so its count can be short.", "Energies are from the valence-band top, and states are counted down to −12 eV, or −17 for Ba 5p. A shell may have gaps between its marks, so its centre is a mean and needn't be a level. Weight in a distant band can pull a mark far out, and the centre too.", "The shares of the highest filled and the lowest empty state are means over any states that are degenerate with them. Those within 0.3 eV can differ, since a flatter band nearby can outweigh that state.", "The rest of the states lies in shells that aren't named, such as most elements' outer s, or in no orbital, as between the atoms. Most metals' empty p shells aren't projected on, so their neighbours' counts and shares take in part of that weight.", "The empty d shell of Ba is projected on for the shares, and not for the counts.", "The d shell of Ba is wide enough to take in part of the neighbours' states, so its weight in the filled states can be too high.", "These states are calculated without spin–orbit coupling, which would split Ba 5p.", "The remaining notes are on the crystal's structure and ground state.", "r²SCAN can choose the wrong magnetic order, or give one to a crystal that really has none."], "caution": "The crystal's structure or ground state is in some doubt; see the notes after the results.", "values": {"filled_shells": {"Ba 5p": {"electrons_per_atom": 5.9, "centre_eV": -10.96, "lower_mark_eV": -11.1, "upper_mark_eV": -10.0}, "Ti 3d": {"electrons_per_atom": 1.9, "centre_eV": -3.92, "lower_mark_eV": -6.0, "upper_mark_eV": -1.8}, "Ru 4d": {"electrons_per_atom": 5.6, "centre_eV": -4.33, "lower_mark_eV": -6.7, "upper_mark_eV": -0.5}, "O 2p": {"electrons_per_atom": 4.9, "centre_eV": -3.33, "lower_mark_eV": -6.1, "upper_mark_eV": -1.2}}, "shares_within_0.3_eV_of_the_valence_band_top_percent": {"O 2p": 56, "Ru 4d": 38, "Ti 3d": 2, "Ba 5d": 1, "the rest": 2}, "shares_within_0.3_eV_of_the_conduction_band_bottom_percent": {"Ru 4d": 62, "O 2p": 29, "Ti 3d": 6, "Ba 5d": 1, "the rest": 3}, "shares_of_the_highest_filled_state_percent": {"O 2p": 57, "Ru 4d": 38, "Ti 3d": 2, "Ba 5d": 1, "the rest": 2}, "shares_of_the_lowest_empty_state_percent": {"Ru 4d": 65, "O 2p": 25, "Ti 3d": 6, "Ba 5d": 1, "the rest": 4}}, "structure": {"cell": {"a": 9.852, "b": 9.91, "c": 7.121, "beta": 110.77}, "sites": [["Ba", "4e", 0.1998, 0.0929, 0.6401], ["Ti", "2a", 0, 0, 0], ["Ti", "4e", 0.3807, 0.0126, 0.2705], ["Ru", "4e", 0.1121, 0.7494, 0.2319], ["Ru", "4e", 0.4883, 0.7427, 0.4915], ["O", "4e", 0.0224, 0.5887, 0.2643], ["O", "4e", 0.0699, 0.1636, 0.9206], ["O", "4e", 0.1064, 0.6733, 0.9725], ["O", "4e", 0.1932, 0.5701, 0.669], ["O", "4e", 0.3019, 0.6791, 0.3561], ["O", "4e", 0.3232, 0.1715, 0.3603], ["O", "4e", 0.4093, 0.0898, 0.0519], ["O", "4e", 0.4175, 0.5824, 0.0433], ["O", "4e", 0.4918, 0.6615, 0.7473]], "relaxed_in": "r²SCAN", "starting_structure": "a guess, made by putting other elements into another crystal's structure, and relaxing or resizing it with learned potentials"}, "ground_state": {"method": "r²SCAN", "program": "our DFT code", "energy_above_hull_meV_per_atom": 0, "magnetic_order": "antiferromagnetic"}, "notes_on_the_results": {"notes": ["The highest energy at which Ba 5p holds most of the states is −10.81 eV, and the next band begins 3.45 eV above that.", "The remaining notes are on the crystal's structure and ground state.", "Without a U, the gap in r²SCAN of a compound with moments on an open d shell can be several times too narrow.", "The ground state leaves out spin–orbit coupling, which is strong on Ru, and can change or remove the moments, and with them the order and any gap."]}, "run_times": {"this_property": ["Our DFT code, r²SCAN single point with density of states, 2 runs (108 atoms, 36 k-points, 144-point k-mesh for the density of states, spin-polarised): 30 to 51 min each on 16 vCPUs.", "Of these, the runs added for the analysis of the shells (methods run: r²SCAN) used 7.9 vCPU-hours.", "Of these, the runs added for the analysis of the band edges (methods run: r²SCAN) used 13 vCPU-hours.", "A calculation may also rest on runs that weren't added for it."]}}